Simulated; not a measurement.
{"material": "amorphous Ge₂₈As₂₄Te₄₈", "family": "chalcogenide glasses", "design": {"Ge": 28, "As": 24, "Sb": 0, "Si": 0, "Ga": 0, "chalcogens": {"Te": 100}}, "nominal_atomic_percent": {"Ge": 28, "As": 24, "Te": 48.0}, "method": "One small cell of this glass, which a learned potential quenched from the melt. r²SCAN-D3 in the DFT code relaxed the atoms without spin, in a cell whose volume the potential had set, and HSE06 was run on the result. A gap lies between a cell's highest filled and lowest empty levels at Γ. The gap without tail states leaves about four orbitals per hundred atoms out of each band. The formation energy is from the elements' crystals, with no correction. The quench is many orders of magnitude faster than any real melt's, and the glass has no hydrogen or pores, so a deposited film may be denser or lighter. This composition may crystallise or unmix when it is really melted. In tests r²SCAN-D3 lowered the potential's resting cells by 20 to 75 meV/atom, so the potential's structures are approximate.", "check_against_measurements": "None of these values has been checked against measurements.", "atoms_in_the_cell": {"As": 18, "Ge": 22, "Te": 37}, "shows_crystalline_order": false, "formation_energy_ev_per_atom": 0.056, "r2scan_gap_ev": 0.71, "r2scan_gap_without_tail_states_ev": 1.204, "hse06_gap_ev": 1.009, "hse06_gap_without_tail_states_ev": 1.57, "relaxation": {"converged": true, "steps": 38, "energy_change_ev": -2.98, "largest_force_left_ev_per_angstrom": 0.053}, "structure_from_the_learned_potential": {"cubic_cell_side_angstrom": 13.509, "positions_angstrom": {"As": [[4.575, 2.353, 7.174], [12.915, 13.157, 6.468], [12.385, 3.585, 7.389], [4.685, 6.51, 3.599], [1.16, 8.972, 13.213], [6.45, 7.442, 11.551], [0.489, 7.301, 7.516], [2.207, 4.531, 11.482], [7.251, 9.041, 6.84], [3.051, 0.565, 4.487], [1.068, 12.626, 12.713], [7.679, 9.916, 4.552], [2.883, 6.886, 11.011], [0.181, 9.579, 10.975], [4.648, 4.018, 3.755], [3.475, 0.888, 2.023], [10.083, 5.609, 9.823], [13.251, 10.254, 1.346]], "Ge": [[5.602, 5.872, 13.349], [9.627, 8.364, 1.521], [12.307, 2.526, 11.884], [9.63, 9.022, 7.506], [2.261, 6.615, 4.476], [1.011, 12.687, 4.601], [11.309, 8.935, 11.548], [13.423, 9.57, 6.57], [7.771, 5.063, 0.937], [12.089, 8.142, 1.983], [6.631, 10.315, 10.579], [7.546, 13.359, 7.708], [0.719, 7.441, 9.951], [1.172, 0.683, 1.111], [6.652, 11.062, 8.172], [11.408, 10.784, 13.28], [4.454, 12.519, 12.131], [10.355, 2.849, 13.488], [7.009, 1.424, 0.585], [12.961, 4.284, 3.554], [4.834, 12.459, 5.173], [3.978, 6.094, 8.965]], "Te": [[9.26, 10.92, 1.237], [11.024, 10.145, 5.595], [9.518, 0.842, 1.43], [4.116, 12.008, 1.185], [10.46, 4.877, 1.604], [4.517, 3.682, 12.485], [10.304, 2.953, 9.005], [6.575, 6.018, 9.347], [12.605, 6.936, 4.244], [3.951, 10.215, 11.012], [0.525, 1.531, 7.884], [7.142, 0.189, 5.143], [0.375, 11.491, 8.261], [4.2, 11.763, 7.612], [2.844, 3.74, 8.897], [8.13, 7.51, 3.482], [12.617, 5.408, 10.633], [13.397, 6.74, 0.208], [0.428, 3.076, 0.464], [7.05, 3.203, 2.813], [3.063, 7.663, 6.991], [6.29, 1.745, 9.035], [7.008, 12.792, 11.638], [10.029, 0.059, 8.428], [12.094, 13.058, 11.962], [1.726, 4.077, 5.108], [8.927, 7.337, 12.621], [3.875, 7.207, 1.232], [8.035, 3.321, 12.302], [12.829, 13.452, 2.778], [1.52, 10.135, 4.519], [5.094, 10.114, 4.01], [10.521, 6.563, 7.428], [9.885, 10.327, 9.772], [2.598, 0.621, 11.198], [11.253, 2.931, 5.142], [5.763, 4.424, 6.141]]}}, "structure_relaxed_by_dft": {"cubic_cell_side_angstrom": 13.509, "positions_angstrom": {"As": [[4.759, 2.406, 7.091], [13.062, 13.225, 6.415], [12.282, 3.596, 7.173], [4.569, 6.577, 3.917], [0.788, 9.08, 13.294], [6.218, 8.498, 11.619], [0.804, 7.376, 7.405], [2.195, 3.725, 11.156], [7.237, 9.202, 6.874], [3.295, 0.56, 4.282], [1.274, 12.575, 12.642], [7.788, 10.052, 4.616], [2.611, 6.366, 11.131], [13.364, 9.404, 10.974], [5.036, 4.174, 3.779], [3.858, 0.64, 1.859], [10.367, 6.454, 10.332], [12.674, 10.274, 1.284]], "Ge": [[4.884, 5.915, 12.936], [9.323, 8.175, 1.856], [12.201, 2.384, 11.904], [9.634, 9.248, 7.493], [2.016, 6.538, 3.721], [1.22, 12.744, 4.573], [11.19, 8.47, 11.779], [0.049, 9.663, 6.598], [7.035, 4.991, 0.427], [11.794, 8.087, 2.071], [7.35, 10.452, 10.392], [7.618, 13.488, 7.778], [0.631, 7.328, 9.909], [1.526, 0.75, 0.928], [6.637, 11.225, 8.149], [10.801, 10.719, 13.149], [4.564, 12.072, 12.051], [10.505, 2.362, 0.285], [7.248, 1.535, 1.555], [12.462, 4.395, 3.62], [4.908, 12.47, 5.234], [4.025, 6.308, 9.105]], "Te": [[8.666, 10.561, 1.273], [11.101, 10.226, 5.542], [9.688, 0.543, 1.968], [4.104, 11.633, 1.082], [10.791, 4.657, 1.591], [4.373, 3.323, 12.543], [10.241, 3.026, 8.755], [6.571, 6.659, 9.714], [12.12, 6.898, 4.412], [3.919, 9.727, 10.968], [0.594, 1.727, 7.707], [7.232, 0.186, 5.173], [0.299, 11.595, 8.311], [4.187, 11.944, 7.702], [3.012, 4.019, 8.25], [8.025, 7.491, 3.992], [12.677, 5.21, 10.335], [12.947, 6.773, 0.127], [0.699, 3.122, 0.051], [7.596, 4.101, 2.846], [3.366, 8.045, 7.302], [6.271, 1.805, 9.123], [7.084, 12.653, 11.775], [10.079, 0.267, 8.634], [12.47, 13.225, 11.689], [1.521, 3.903, 3.704], [8.723, 6.828, 13.201], [3.643, 7.155, 1.519], [8.029, 2.825, 12.668], [13.235, 0.28, 2.713], [1.554, 10.106, 4.484], [5.17, 10.144, 4.099], [10.804, 6.954, 7.793], [9.969, 10.447, 9.82], [2.896, 0.244, 10.935], [11.067, 2.741, 5.053], [6.21, 4.322, 6.121]]}}, "run_times": ["a learned potential's quench at 0.5 K/ps in LAMMPS, 4 melts to a run, 4 runs (400 atoms): 6,803 to 7,162 s each on 4 vCPUs (AMD EPYC).", "a learned potential's quench of 6 small cells in LAMMPS (82 atoms): 241 s on 4 vCPUs (AMD EPYC).", "r²SCAN-D3 relaxation, 6 runs (77 to 83 atoms): 127 to 534 s each on 16 vCPUs (AMD EPYC, Intel Xeon).", "r²SCAN-D3 single point, 6 runs (77 to 83 atoms): 11 to 16 s each on 16 vCPUs (AMD EPYC).", "HSE06 single point, 6 runs (77 to 83 atoms): 35 to 48 s each on 16 vCPUs (AMD EPYC, Intel Xeon)."]}